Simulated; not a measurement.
{"property": "segregation of a dopant, solute or vacancy to a planar fault", "host": "CdSe", "host_structure": "wurtzite", "fault": "I2 stacking fault on (0 0 0 1)", "guest": "Ga on a site of Cd, at a charge of +1", "series": ["Guests on sites of Cd at the I2 stacking fault on (0 0 0 1) in wurtzite CdSe"], "definition": "A segregation energy is that of the cell with the guest at a site, less that with it at the reference, 13.7 Å from the fault's middle. A negative one means that the fault binds the guest. The cell has a uniform background of opposite charge, and no free carriers. The record is for this charge alone, which needn't be the stable one. The fault is polar: in r²SCAN an electron's potential energy steps by −0.051 eV across it, as the height rises towards the cation face. So a positive guest lies 0.051 eV higher anywhere above the fault, until free carriers screen the step. Its energies are shifted to count from the crystal on the other side, with the repeated cell's own field taken out. Every method takes r²SCAN's step, so they agree more than they otherwise would. ", "method": "r²SCAN in VASP 6.6.1, with plane waves and PAW, in a fixed periodic cell of 192 sites, in which the faults lie 28 Å apart and the guest 15.1 Å from its images. The learned potential PET-MAD, which knows no charge, relaxed 20 starts, with the guest or its neighbours pushed off each site. r²SCAN relaxed every atom, from each ideal site, shaken and without symmetry. It took the PAW files Se, Cd and Ga_d, and our own optimiser moved the atoms. Any Bader charges are critic2's, on VASP's grid, and any moments are within the PAW spheres. The plane waves had a cutoff of 350 eV, with Gaussian smearing of 0.01 eV, and energies are taken to zero width. The k-mesh was 2×2×1, shifted off Γ. Each final structure was run with and without spin, unless it had closed shells and a gap of over 0.4 eV, and the lower state kept. HSE06 and PBEsol repeated the main sites as single points on r²SCAN's structures, at 350 and 350 eV. The structures were scaled by 0.992 for PBEsol, which brings the pure host to that functional's own volume. HSE06 began from r²SCAN's spin, at the one k-point (¼, ¼, ¼) and with a coarser grid for the orbitals, and its energies add r²SCAN's change from those to its own mesh and grid. There is no spin–orbit coupling, and no vibration or temperature. Neighbours are listed out to 3.24 Å, or to 1.22 times the nearest one's distance if that is more. The clean fault's and the perfect crystal's values are from smaller cells, with their own meshes and cutoffs. VASP's warning BRMIX is harmless where it comes from starting a charged cell with neutral atoms' densities.", "known_errors": "No segregation energy has been checked against a measurement. Wider or longer cells moved ten guests' energies by 0.003 eV (3%) on average, and at most by 0.019. A search with about three times the starts, and harder shakes, changed one of 32 cases drawn at random by over 0.01 eV: an interstitial H, by 0.08. None of those guests had a lone pair. Any checks and tests that are quoted were made in another program, our DFT code, on like cells. On 33 cases in semiconductors, the two programs' segregation energies differed on average by 0.005 eV (2%) in r²SCAN and 0.004 (2%) in HSE06, and at most by 0.04 of 1.5 eV.", "segregation_energy_on_the_site_nearest_the_fault's_middle_eV": {"r2SCAN": 0.019, "HSE06": 0.022, "PBEsol": 0.019}, "agreement": "The methods agree on the sign. They span 0.003, or 15% of their mean size.", "lowest_site_near_the_fault": {"height_ang": -3.11, "segregation_energy_eV": {"r2SCAN": -0.005, "HSE06": -0.005, "PBEsol": -0.004}}, "sites": [{"height_ang": 0.44, "segregation_energy_eV": {"r2SCAN": 0.019, "HSE06": 0.022, "PBEsol": 0.019}, "r2SCAN": {"without_the_guest": {"stacking": "cubic", "neighbours_ang": "4 Se at 2.660"}, "neighbours_ang": "4 Se at 2.454", "move_off_the_site_ang": 0.0, "bader_charge_e": 1.1, "gap_on_a_mesh_that_misses_the_band_edges_eV": 1.58}}, {"height_ang": -3.11, "segregation_energy_eV": {"r2SCAN": -0.005, "HSE06": -0.005, "PBEsol": -0.004}, "r2SCAN": {"without_the_guest": {"stacking": "cubic", "neighbours_ang": "3 Se at 2.658, 1 Se at 2.663"}, "neighbours_ang": "2 Se at 2.451, 2 Se at 2.454", "move_off_the_site_ang": 0.01, "bader_charge_e": 1.1, "gap_on_a_mesh_that_misses_the_band_edges_eV": 1.61}}, {"height_ang": 3.98, "segregation_energy_eV": {"r2SCAN": 0.048}, "r2SCAN": {"without_the_guest": {"stacking": "hexagonal", "neighbours_ang": "4 Se at 2.662"}, "neighbours_ang": "4 Se at 2.456", "move_off_the_site_ang": 0.01, "bader_charge_e": 1.1, "gap_on_a_mesh_that_misses_the_band_edges_eV": 1.58}}, {"height_ang": 11.07, "segregation_energy_eV": {"r2SCAN": 0.052}, "r2SCAN": {"without_the_guest": {"stacking": "hexagonal", "neighbours_ang": "4 Se at 2.661"}, "neighbours_ang": "4 Se at 2.454", "move_off_the_site_ang": 0.01, "bader_charge_e": 1.1, "gap_on_a_mesh_that_misses_the_band_edges_eV": 1.62}}, {"height_ang": -13.74, "role": "the reference", "stands_at_eV": 0.0, "r2SCAN": {"without_the_guest": {"stacking": "hexagonal", "neighbours_ang": "4 Se at 2.661"}, "neighbours_ang": "4 Se at 2.454", "move_off_the_site_ang": 0.0, "bader_charge_e": 1.1, "gap_on_a_mesh_that_misses_the_band_edges_eV": 1.64}}], "clean_fault_r2SCAN": {"energy_mJ_per_m2": 1.7, "expansion_along_the_normal_ang": 0.0, "volume_for_each_site_ang3": 29.0}, "perfect_crystal_r2SCAN": {"space_group": "P6_3mc (186)", "unstrained_cell_to_which_the_indices_refer": {"a_ang": 4.347, "b_ang": 4.347, "c_ang": 7.089, "alpha": 90.0, "beta": 90.0, "gamma": 120.0}, "bulk_modulus_at_fixed_shape_and_sites_GPa": 52, "unstrained_gap_on_its_own_denser_mesh_eV": 1.08}, "structures_r2SCAN": {"about": "The atoms are those nearest the guest, in Å from it, with z along the fault's normal.", "cell_ang": [[13.04, -7.529, 0.0], [0.0, 15.057, 0.0], [-2.173, -1.255, 28.355]], "at_a_height_of_0.44_ang": ["Ga 0.000 0.000 0.000", "Se -0.003 -0.003 2.453", "Se -2.004 -1.160 -0.813", "Se -0.001 2.316 -0.815", "Se 2.005 -1.160 -0.813", "Cd 0.001 2.458 -3.550", "Cd -2.128 -1.231 -3.551", "Cd 2.131 -1.232 -3.549", "Cd -2.190 1.260 3.505", "Cd -0.002 -2.527 3.504", "Cd 2.188 1.261 3.506", "Cd -4.323 0.033 0.015", "Cd 2.195 3.726 0.015", "Cd -2.196 3.728 0.016", "Cd 4.326 0.034 0.015", "Cd -2.132 -3.768 0.017", "Cd 2.132 -3.767 0.016"], "at_the_reference": ["Ga 0.000 0.000 0.000", "Se 2.005 1.156 -0.813", "Se 0.003 -2.316 -0.813", "Se -2.005 1.157 -0.816", "Se -0.001 0.000 2.455", "Cd 2.187 1.261 3.508", "Cd 0.001 -2.525 3.508", "Cd -4.324 -0.041 0.017", "Cd -2.187 1.263 3.509", "Cd -2.127 3.764 0.017", "Cd 2.141 1.234 -3.551", "Cd -2.197 -3.727 0.017", "Cd 2.130 3.766 0.018", "Cd 4.327 -0.040 0.017", "Cd 0.001 -2.474 -3.550", "Cd -2.140 1.235 -3.554", "Cd 2.200 -3.728 0.018", "Se 0.001 -0.002 -4.469"]}, "run_times": ["r²SCAN relaxation of the perfect crystal, in VASP (4 atoms): 225 s on 16 vCPUs (AMD EPYC).", "r²SCAN relaxation of a fault, with single points of it and of the perfect crystal, in VASP, 2 runs (16 to 28 atoms): 248 to 739 s each on 32 vCPUs (AMD EPYC).", "a search of a guest's sites and forms on the learned potential PET-MAD (192 atoms): 77 s on 16 vCPUs (AMD EPYC).", "r²SCAN runs of the wide cell without a guest, in VASP, 2 runs (192 atoms): 1,926 to 6,526 s each on 32 vCPUs (AMD EPYC).", "r²SCAN relaxation and single point of a guest at one site, in VASP, 5 runs (192 atoms): 7,406 to 10,953 s each on 32 vCPUs (AMD EPYC, Intel Xeon).", "HSE06 single points on r²SCAN's structures, in VASP, 3 runs (192 atoms): 7,208 to 8,181 s each on 32 vCPUs (AMD EPYC, Intel Xeon).", "PBEsol search for the perfect crystal's volume, in VASP (4 atoms): 29 s on 16 vCPUs (Intel Xeon).", "PBEsol single points on r²SCAN's structures, in VASP, 3 runs (192 atoms): 649 to 1,005 s each on 32 vCPUs (AMD EPYC)."]}